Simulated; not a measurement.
{"subject": "Diffusion of Zn in place of Si, with one Si vacancy, along the (110) twin boundary of NiSi (MnP type)", "series": ["Vacancies, alone or with a guest, diffusing along the (110) twin boundary of NiSi (MnP type), in which the moving element changes", "Diffusion of Zn in place of Si, with one Si vacancy, along grain boundaries of NiSi (MnP type), in which the boundary changes"], "method": "Plane-wave PAW r²SCAN, at a cutoff of 480 eV, with no spin–orbit coupling, zero-point energy, tunnelling or entropy. The periodic cell has 144 sites and one defect, 8.3 Å from its images. Its size is fixed, as are the atoms at its second boundary, 12.5 Å away. The perfect crystal's cell has 96 sites, and meshes that are about as dense. A learned potential proposed the defect's forms and the hops between them, some of several atoms at once, within about 4.5 Å of the boundary. An optimiser of ours then relaxed on r²SCAN's forces the forms that might be lowest, and the forms and saddles of the lowest routes, aiming at 0.03 eV/Å, on 6 k-points and with a Gaussian smearing of 0.25 eV. Those runs had no spin. It passed by those of the host's hops that the potential, corrected by the case's DFT results, put about 0.3 eV or more under their route's top. Hops in which atoms pass from site to site in a ring round the cell, or that take an antisite about half its width from the rest of the defect, were left out. Each relaxed hop was traced from end to end, in steps that move no atom by more than about 1 Å, so a short one may have no points but its ends and its top. No frequencies were calculated. Each energy is a single point on 36 k-points, with a search for lower electronic states, extrapolated from a smearing of 0.15 eV. There the program solves a few k-points and interpolates to the rest, and the search's trials take a coarser mesh. The other methods are such single points on r²SCAN's deciding structures, on 36 k-points, scaled to their own volume of NiSi: PBEsol (360 eV, lengths × 0.9978) and RPBE (360 eV, lengths × 1.0162). Lengths, charges and moments are r²SCAN's. A route is a chain of hops that carries Zn on without end, at least partly along the named direction, and its migration barrier is its highest point over that defect's lowest form. A guest and its vacancy or extra atom travel together, within about half the cell's width, so routes on which they part are left out. Of the host's atoms only Si was sent from site to site, so forms and routes with antisites weren't sought, though any that turned up count. They could raise or lower the barrier. Each migration barrier counts from the lowest state in its own cell, so where the boundary binds the mover it can have a higher one than the crystal and still carry more.", "known_errors": "In random cases without a gap, a second search, twice as hard and on another potential, changed the easiest direction's value by 0.03 eV on average (2% of the mean value), and by over 0.1 eV in 4 of 32, and the other direction's by 0.02 eV on average (1% of the mean value), and by over 0.1 eV in 3 of 32. In tests, mostly of metals' grain boundaries, a new search in a cell of about twice the area changed the easiest direction's value by 0.15 eV on average (8% of the mean value), and by over 0.1 eV in 7 of 12, and the other direction's by 0.13 eV on average (6% of the mean value), and by over 0.1 eV in 3 of 11. One ordered boundary or interface at 0 K isn't a real one, which is more disordered and has many routes. ", "lab_check": "Too few measurements could be compared to pass or fail our migration barriers in conducting compounds. The mean error of r²SCAN was 1.56 eV for 3 loosely measured activation energies of guests in films of TiN (205% of their size, with all of ours too high). Such measurements disagree widely, and a film may have open gaps between its grains.", "clean_boundary": {"method": "r²SCAN", "crystal": "MnP type", "disorientation_deg": 66.63, "energy_J_m2": 0.647, "excess_volume_A": -0.05, "work_of_separation_J_m2": 3.24, "roomiest_hole_radius_A": 1.94, "roomiest_hole_radius_in_the_bulk_A": 1.93, "repeat_in_coincidence_cells": 1, "found_by": "A search of 999 trials on interatomic potentials, ranked by the learned PET-MAD, varied the grains' slide, the boundary's number of atoms and its repeat, at the crystal's composition. r²SCAN relaxed the lowest candidates, and this is the lowest of those that ended soundly, or the simplest that ties with it."}, "in_the_perfect_crystal": [{"defect": "Zn in place of Si, with one Si vacancy", "searched": {"PET-MAD": {"starts": 53, "forms": 33, "paths": 273}, "r²SCAN": {"forms": 19, "paths": 3, "further_tops_looked_at": 5}}, "forms": [{"form": "A", "Zn": {"neighbours_A": {"Ni": [2.39, 2.41, 2.41, 2.44, 2.45, 2.49], "Si": [2.66, 2.66]}, "next_atom_beyond_those_A": 3.04, "Voronoi_volume_A3": 13.2, "from_the_nearest_Si_site_A": 0.1, "Bader_charge_e": 0.34}, "emptiest_Si_site_before_it_was_emptied": {"neighbours_A": {"Ni": [2.26, 2.31, 2.31, 2.36, 2.39, 2.39], "Si": [2.65, 2.65]}, "next_atom_beyond_those_A": 3.16, "Voronoi_volume_A3": 12.3}, "nearest_atom_to_that_site_now_A": 2.25, "Zn_to_that_A": 5.18, "over_the_lowest_form_eV": {"r²SCAN": 0.0}}, {"form": "B", "Zn": {"neighbours_A": {"Ni": [2.38, 2.4, 2.41, 2.45, 2.46, 2.49], "Si": [2.65, 2.7]}, "next_atom_beyond_those_A": 3.05, "Voronoi_volume_A3": 13.3, "from_the_nearest_Si_site_A": 0.08, "Bader_charge_e": 0.34}, "emptiest_Si_site_before_it_was_emptied": {"neighbours_A": {"Ni": [2.26, 2.31, 2.31, 2.36, 2.39, 2.39], "Si": [2.65, 2.65]}, "next_atom_beyond_those_A": 3.16, "Voronoi_volume_A3": 12.3}, "nearest_atom_to_that_site_now_A": 2.24, "Zn_to_that_A": 5.66, "over_the_lowest_form_eV": {"r²SCAN": 0.02}}, {"form": "C", "Zn": {"neighbours_A": {"Ni": [2.38, 2.41, 2.41, 2.44, 2.44, 2.5], "Si": [2.65, 2.65]}, "next_atom_beyond_those_A": 3.03, "Voronoi_volume_A3": 13.2, "from_the_nearest_Si_site_A": 0.1, "Bader_charge_e": 0.34}, "emptiest_Si_site_before_it_was_emptied": {"neighbours_A": {"Ni": [2.26, 2.31, 2.31, 2.36, 2.39, 2.39], "Si": [2.65, 2.65]}, "next_atom_beyond_those_A": 3.16, "Voronoi_volume_A3": 12.3}, "nearest_atom_to_that_site_now_A": 2.26, "Zn_to_that_A": 5.73, "over_the_lowest_form_eV": {"r²SCAN": 0.06}}, {"form": "D", "Zn": {"neighbours_A": {"Ni": [2.36, 2.41, 2.43, 2.44, 2.45, 2.58], "Si": [2.58]}, "next_atom_beyond_those_A": 2.96, "Voronoi_volume_A3": 14.4, "from_the_nearest_Si_site_A": 0.16, "Bader_charge_e": 0.34}, "emptiest_Si_site_before_it_was_emptied": {"neighbours_A": {"Ni": [2.26, 2.31, 2.31, 2.36, 2.39, 2.39], "Si": [2.65, 2.65]}, "next_atom_beyond_those_A": 3.16, "Voronoi_volume_A3": 12.3}, "nearest_atom_to_that_site_now_A": 2.26, "Zn_to_that_A": 2.5, "over_the_lowest_form_eV": {"r²SCAN": 0.16}}, {"form": "E", "Zn": {"neighbours_A": {"Ni": [2.36, 2.42, 2.42, 2.44, 2.46, 2.46], "Si": [2.64, 2.65]}, "next_atom_beyond_those_A": 3.04, "Voronoi_volume_A3": 13.3, "from_the_nearest_Si_site_A": 0.06, "Bader_charge_e": 0.32}, "emptiest_Si_site_before_it_was_emptied": {"neighbours_A": {"Ni": [2.26, 2.31, 2.31, 2.36, 2.39, 2.39], "Si": [2.65, 2.65]}, "next_atom_beyond_those_A": 3.16, "Voronoi_volume_A3": 12.3}, "nearest_atom_to_that_site_now_A": 2.26, "Zn_to_that_A": 3.37, "over_the_lowest_form_eV": {"r²SCAN": 0.18}}, {"form": "F", "Zn": {"neighbours_A": {"Ni": [2.39, 2.39, 2.39, 2.41, 2.46, 2.51], "Si": [2.59, 2.66]}, "next_atom_beyond_those_A": 3.03, "Voronoi_volume_A3": 13.1, "from_the_nearest_Si_site_A": 0.11, "Bader_charge_e": 0.32}, "emptiest_Si_site_before_it_was_emptied": {"neighbours_A": {"Ni": [2.26, 2.31, 2.31, 2.36, 2.39, 2.39], "Si": [2.65, 2.65]}, "next_atom_beyond_those_A": 3.16, "Voronoi_volume_A3": 12.3}, "nearest_atom_to_that_site_now_A": 2.26, "Zn_to_that_A": 3.32, "over_the_lowest_form_eV": {"r²SCAN": 0.2}}], "main_hops": [{"hop": 1, "between_forms": ["D", "D"], "atoms_that_move_A": [["Zn", 2.35]], "Zn_at_the_top": {"neighbours_A": {"Ni": [2.24, 2.24]}, "next_atom_beyond_those_A": 2.64, "Voronoi_volume_A3": 15.3, "Bader_charge_e": 0.39}, "top_over_its_two_ends_eV": {"r²SCAN": [0.43, 0.43]}, "top_over_the_lowest_form_eV": {"r²SCAN": 0.59}}, {"hop": 2, "between_forms": ["E", "F"], "atoms_that_move_A": [["Si", 3.22]], "Si_at_the_top": {"neighbours_A": {"Ni": [2.16, 2.18, 2.2, 2.3], "Si": [2.29], "Zn": [2.52]}, "next_atom_beyond_those_A": 2.89, "Voronoi_volume_A3": 12.8, "Bader_charge_e": 0.42}, "top_over_its_two_ends_eV": {"r²SCAN": [1.19, 1.17]}, "top_over_the_lowest_form_eV": {"r²SCAN": 1.37}}], "lowest_route_in_any_direction": {"hops_in_a_repeat": 14, "repeat_A": 3.35, "highest_hop": 2, "migration_barrier_eV": {"r²SCAN": 1.37, "PBEsol": 1.44, "RPBE": 1.27}}}], "at_the_boundary": [{"defect": "Zn in place of Si, with one Si vacancy", "searched": {"PET-MAD": {"starts": 146, "forms": 114, "paths": 431}, "r²SCAN": {"forms": 10, "paths": 4, "further_tops_looked_at": 2}}, "forms": [{"form": "A", "Zn": {"height_A": 0.17, "neighbours_A": {"Ni": [2.39, 2.45, 2.53, 2.59, 2.6, 2.66, 2.69, 2.95], "Si": [2.57, 2.72]}, "next_atom_beyond_those_A": 3.08, "Voronoi_volume_A3": 14.1, "from_the_nearest_Si_site_A": 0.41, "Bader_charge_e": 0.34}, "emptiest_Si_site_before_it_was_emptied": {"height_A": 0.97, "neighbours_A": {"Ni": [2.28, 2.29, 2.29, 2.31, 2.33], "Si": [2.5, 2.54, 2.6]}, "next_atom_beyond_those_A": 3.17, "Voronoi_volume_A3": 12.1}, "nearest_atom_to_that_site_now_A": 2.09, "Zn_to_that_A": 2.09, "over_the_lowest_form_eV": {"r²SCAN": 0.0}}, {"form": "B", "Zn": {"height_A": 0.42, "neighbours_A": {"Ni": [2.39, 2.42, 2.44, 2.45, 2.52, 2.62, 2.7], "Si": [2.5, 2.57, 2.64]}, "next_atom_beyond_those_A": 3.2, "Voronoi_volume_A3": 12.5, "from_the_nearest_Si_site_A": 0.08, "Bader_charge_e": 0.32}, "emptiest_Si_site_before_it_was_emptied": {"height_A": 0.97, "neighbours_A": {"Ni": [2.28, 2.29, 2.29, 2.31, 2.33], "Si": [2.5, 2.54, 2.6]}, "next_atom_beyond_those_A": 3.17, "Voronoi_volume_A3": 12.1}, "nearest_atom_to_that_site_now_A": 2.21, "Zn_to_that_A": 3.86, "over_the_lowest_form_eV": {"r²SCAN": 0.02}}, {"form": "C", "Zn": {"height_A": 0.8, "neighbours_A": {"Ni": [2.37, 2.38, 2.43, 2.45, 2.49], "Si": [2.43, 2.57, 2.62]}, "next_atom_beyond_those_A": 3.02, "Voronoi_volume_A3": 12.8, "from_the_nearest_Si_site_A": 0.17, "Bader_charge_e": 0.32}, "emptiest_Si_site_before_it_was_emptied": {"height_A": 0.97, "neighbours_A": {"Ni": [2.28, 2.29, 2.29, 2.31, 2.33], "Si": [2.5, 2.54, 2.6]}, "next_atom_beyond_those_A": 3.17, "Voronoi_volume_A3": 12.1}, "nearest_atom_to_that_site_now_A": 2.05, "Zn_to_that_A": 4.49, "over_the_lowest_form_eV": {"r²SCAN": 0.06}}, {"form": "D", "Zn": {"height_A": 1.88, "neighbours_A": {"Ni": [2.35, 2.37, 2.43, 2.46, 2.5, 2.53], "Si": [2.58, 2.58]}, "next_atom_beyond_those_A": 3.0, "Voronoi_volume_A3": 12.9, "from_the_nearest_Si_site_A": 0.22, "Bader_charge_e": 0.29}, "emptiest_Si_site_before_it_was_emptied": {"height_A": 0.41, "neighbours_A": {"Ni": [2.31, 2.33, 2.35, 2.35, 2.44, 2.64, 2.64], "Si": [2.5, 2.6, 2.66]}, "next_atom_beyond_those_A": 3.26, "Voronoi_volume_A3": 11.8}, "nearest_atom_to_that_site_now_A": 2.26, "Zn_to_that_A": 3.09, "over_the_lowest_form_eV": {"r²SCAN": 0.41}}, {"form": "E", "Zn": {"height_A": 0.43, "neighbours_A": {"Ni": [2.39, 2.41, 2.45, 2.45, 2.46, 2.67, 2.72], "Si": [2.46, 2.57, 2.63]}, "next_atom_beyond_those_A": 3.27, "Voronoi_volume_A3": 12.4, "from_the_nearest_Si_site_A": 0.05, "Bader_charge_e": 0.27}, "emptiest_Si_site_before_it_was_emptied": {"height_A": 1.93, "neighbours_A": {"Ni": [2.28, 2.29, 2.3, 2.34, 2.36, 2.4], "Si": [2.59, 2.66]}, "next_atom_beyond_those_A": 3.16, "Voronoi_volume_A3": 12.0}, "nearest_atom_to_that_site_now_A": 2.22, "Zn_to_that_A": 3.22, "over_the_lowest_form_eV": {"r²SCAN": 0.47}}, {"form": "F", "Zn": {"height_A": 0.17, "neighbours_A": {"Ni": [2.37, 2.44, 2.45, 2.54, 2.54, 2.55, 2.72], "Si": [2.44, 2.52]}, "next_atom_beyond_those_A": 3.06, "Voronoi_volume_A3": 13.2, "from_the_nearest_Si_site_A": 0.25, "Bader_charge_e": 0.26}, "emptiest_Si_site_before_it_was_emptied": {"height_A": 1.93, "neighbours_A": {"Ni": [2.28, 2.29, 2.3, 2.34, 2.36, 2.4], "Si": [2.59, 2.66]}, "next_atom_beyond_those_A": 3.16, "Voronoi_volume_A3": 12.0}, "nearest_atom_to_that_site_now_A": 2.25, "Zn_to_that_A": 2.42, "over_the_lowest_form_eV": {"r²SCAN": 0.47}}], "main_hops": [{"hop": 1, "between_forms": ["E", "D"], "atoms_that_move_A": [["Zn", 3.05]], "Zn_at_the_top": {"height_A": 1.33, "neighbours_A": {"Ni": [2.19, 2.21]}, "next_atom_beyond_those_A": 2.44, "Voronoi_volume_A3": 15.5, "Bader_charge_e": 0.33}, "top_over_its_two_ends_eV": {"r²SCAN": [1.02, 1.07]}, "top_over_the_lowest_form_eV": {"r²SCAN": 1.48}}, {"hop": 2, "between_forms": ["one that isn't listed", "E"], "atoms_that_move_A": [["Si", 3.12]], "Si_at_the_top": {"height_A": 1.55, "neighbours_A": {"Ni": [2.14, 2.16, 2.17, 2.29], "Si": [2.32, 2.53]}, "next_atom_beyond_those_A": 3.03, "Voronoi_volume_A3": 12.6, "Bader_charge_e": 0.52}, "top_over_the_lowest_form_eV": {"r²SCAN": 1.65}}, {"hop": 3, "between_forms": ["B", "F"], "atoms_that_move_A": [["Si", 3.11]], "Si_at_the_top": {"height_A": 1.54, "neighbours_A": {"Ni": [2.16, 2.16, 2.17, 2.34], "Si": [2.32, 2.55]}, "next_atom_beyond_those_A": 2.92, "Voronoi_volume_A3": 12.8, "Bader_charge_e": 0.52}, "top_over_its_two_ends_eV": {"r²SCAN": [1.69, 1.23]}, "top_over_the_lowest_form_eV": {"r²SCAN": 1.71}}], "lowest_route_along_[001]": {"hops_in_a_repeat": 16, "repeat_A": {"[001]": 5.57, "[1-10]": 6.11}, "highest_hop": 3, "migration_barrier_eV": {"r²SCAN": 1.71, "PBEsol": 1.78, "RPBE": 1.58}}, "lowest_route_along_[1-10]": {"hops_in_a_repeat": 16, "repeat_A": {"[001]": 5.57, "[1-10]": 6.11}, "highest_hop": 3, "migration_barrier_eV": {"r²SCAN": 1.71, "PBEsol": 1.78, "RPBE": 1.58}}}], "result": {"in the perfect crystal": {"migration_barrier_eV": {"r²SCAN": 1.37, "PBEsol": 1.44, "RPBE": 1.27}}, "along [001]": {"migration_barrier_eV": {"r²SCAN": 1.71, "PBEsol": 1.78, "RPBE": 1.58}}, "along [1-10]": {"migration_barrier_eV": {"r²SCAN": 1.71, "PBEsol": 1.78, "RPBE": 1.58}}, "segregation_energy_eV_negative_if_bound": {"r²SCAN": -0.91, "PBEsol": -0.97, "RPBE": -0.86}, "easiest_top_over_the_lowest_state_in_the_perfect_crystal_eV": {"r²SCAN": 0.8, "PBEsol": 0.81, "RPBE": 0.72}, "easiest_direction_less_the_perfect_crystal_eV": {"r²SCAN": 0.34, "PBEsol": 0.35, "RPBE": 0.32}, "agreement": "The methods agree on the sign. In r²SCAN, PBEsol and RPBE the migration barrier is higher along the boundary. They span 0.03 eV, or 9% of the largest.", "with_the_segregation_energy_counted": {"about": "That difference plus the segregation energy is the change in the activation energy of the flux that this defect carries, while it's dilute and in equilibrium with the perfect crystal. A strongly bound one soon fills its sites, and then gains less. Another defect may carry more.", "easiest_direction_less_the_perfect_crystal_eV": {"r²SCAN": -0.57, "PBEsol": -0.63, "RPBE": -0.55}, "agreement": "The methods agree on the sign. In r²SCAN, PBEsol and RPBE that flux has a lower activation energy along the boundary. They span 0.08 eV, or 13% of the largest."}, "log10_rates": {"about": "The common logarithm of (kT/h) exp(−E/kT), per second, with that migration barrier as E. The prefactor is assumed, and entropies and correlation are left out, so it may be off by a few powers of ten. It's for a defect that is already there.", "at_100_C": {"easiest direction": {"r²SCAN": -10.2, "PBEsol": -11.2, "RPBE": -8.4, "spread": 2.8}, "perfect crystal": {"r²SCAN": -5.6, "PBEsol": -6.6, "RPBE": -4.3, "spread": 2.3}}, "at_400_C": {"easiest direction": {"r²SCAN": 0.3, "PBEsol": -0.2, "RPBE": 1.3, "spread": 1.5}, "perfect crystal": {"r²SCAN": 2.9, "PBEsol": 2.4, "RPBE": 3.6, "spread": 1.2}}}}, "structures": {"of": "Zn in place of Si, with one Si vacancy, at the boundary, relaxed in r²SCAN", "cell_A": [[5.5689, 6.1081, 0.0], [-5.5689, 6.1081, 0.0], [0.0, 0.0, 25.0817]], "boundary_at_z_A": 12.54, "symbols": "Ni Ni Ni Ni Ni Ni Ni Ni Ni Ni Ni Ni Si Si Si Si Si Si Si Si Si Si Si Si Ni Ni Ni Ni Ni Ni Ni Ni Ni Ni Ni Ni Ni Ni Ni Ni Ni Ni Ni Ni Ni Ni Ni Ni Ni Ni Ni Ni Ni Ni Ni Ni Ni Ni Ni Ni Ni Ni Ni Ni Ni Ni Ni Ni Ni Ni Ni Ni Ni Ni Ni Ni Ni Ni Ni Ni Ni Ni Ni Ni Si Si Si Si Si Si Si Si Si Si Si Si Si Si Si Si Si Si Si Si Si Si Si Si Si Si Si Si Si Si Si Si Si Si Si Si Si Si Si Si Si Si Si Si Si Si Si Si Si Si Si Si Si Si Si Si Si Si Zn", "lowest_form_A": [[5.26, 5.53, 0.01], [3.11, 4.83, 1.3], [0.39, 1.62, 1.34], [3.17, 4.68, 23.75], [0.33, 1.78, 23.78], [2.47, 2.48, 25.08], [5.26, 11.64, 0.01], [3.11, 10.94, 1.3], [0.39, 7.73, 1.34], [3.17, 10.78, 23.75], [0.33, 7.89, 23.78], [2.47, 8.59, 25.08], [4.61, 3.31, 0.41], [3.81, 0.9, 0.97], [0.95, 5.47, 1.93], [3.74, 2.42, 23.15], [1.02, 3.96, 24.11], [1.82, 0.26, 24.67], [4.61, 9.42, 0.41], [3.81, 7.01, 0.97], [0.95, 11.58, 1.93], [3.74, 8.52, 23.15], [1.02, 10.06, 24.11], [1.82, 6.37, 24.67], [5.22, 3.76, 2.74], [2.46, 0.79, 2.87], [0.35, 5.92, 4.18], [3.13, 2.94, 4.21], [5.24, 1.96, 5.57], [2.45, 5.08, 5.6], [0.34, 4.08, 6.95], [3.13, 1.1, 7.05], [5.21, 0.14, 8.37], [2.45, 3.25, 8.36], [0.34, 2.28, 9.69], [3.13, 5.4, 9.77], [2.38, 1.39, 11.23], [5.22, 4.42, 11.13], [3.19, 3.58, 12.54], [0.29, 0.55, 12.55], [2.52, 1.18, 13.8], [5.12, 4.55, 13.9], [0.34, 2.3, 15.26], [3.09, 5.29, 15.42], [5.22, 0.16, 16.67], [2.44, 3.13, 16.72], [0.33, 4.12, 18.06], [3.12, 1.0, 18.1], [5.24, 2.01, 19.48], [2.44, 5.0, 19.54], [0.34, 5.99, 20.87], [3.13, 2.86, 20.91], [5.24, 3.84, 22.21], [2.44, 0.7, 22.34], [5.22, 9.87, 2.74], [2.46, 6.9, 2.87], [0.35, 12.03, 4.17], [3.13, 9.05, 4.21], [5.23, 8.06, 5.55], [2.45, 11.19, 5.58], [0.35, 10.19, 6.96], [3.12, 7.2, 7.02], [5.23, 6.22, 8.35], [2.46, 9.37, 8.41], [0.32, 8.32, 9.82], [3.14, 11.52, 9.81], [2.4, 7.52, 11.19], [5.3, 10.4, 11.22], [3.15, 9.77, 12.51], [0.38, 6.46, 12.48], [2.45, 7.3, 13.79], [5.24, 10.49, 13.85], [0.32, 8.44, 15.26], [3.13, 11.39, 15.32], [5.23, 6.27, 16.69], [2.44, 9.26, 16.7], [0.35, 10.23, 18.06], [3.12, 7.1, 18.09], [5.23, 8.11, 19.47], [2.45, 11.1, 19.52], [0.34, 12.09, 20.87], [3.13, 8.96, 20.9], [5.24, 9.95, 22.21], [2.44, 6.81, 22.34], [1.89, 3.08, 2.25], [4.67, 1.54, 3.29], [3.72, 5.17, 3.64], [0.94, 3.66, 4.66], [1.87, 1.23, 5.11], [4.64, 5.8, 6.09], [3.73, 3.36, 6.48], [0.93, 1.83, 7.47], [1.83, 5.5, 7.88], [4.67, 3.94, 8.93], [3.71, 1.57, 9.39], [0.92, 6.05, 10.27], [1.94, 3.64, 10.62], [3.73, 5.83, 12.11], [1.06, 2.71, 12.91], [1.81, 5.1, 13.52], [4.7, 0.6, 14.38], [3.7, 2.98, 14.75], [0.89, 4.53, 15.81], [1.88, 0.9, 16.13], [4.63, 2.42, 17.17], [3.72, 4.84, 17.62], [0.93, 0.29, 18.59], [1.86, 2.73, 18.99], [4.65, 4.27, 19.98], [3.72, 0.6, 20.41], [0.93, 2.1, 21.43], [1.88, 4.58, 21.8], [4.68, 0.02, 22.83], [1.89, 9.19, 2.25], [4.66, 7.64, 3.28], [3.72, 11.27, 3.64], [0.94, 9.77, 4.66], [1.86, 7.34, 5.12], [4.64, 11.91, 6.1], [3.71, 9.47, 6.48], [0.92, 7.97, 7.54], [1.86, 11.6, 7.89], [4.65, 10.12, 8.91], [3.7, 7.64, 9.28], [0.91, 12.21, 10.29], [1.82, 9.81, 10.66], [4.54, 8.25, 11.59], [3.77, 11.97, 12.11], [1.71, 11.21, 13.43], [4.59, 6.74, 14.47], [3.64, 9.09, 14.72], [0.91, 10.66, 15.76], [1.84, 7.04, 16.14], [4.62, 8.53, 17.16], [3.7, 10.97, 17.58], [0.92, 6.39, 18.59], [1.87, 8.83, 18.98], [4.64, 10.38, 19.97], [3.72, 6.7, 20.41], [0.93, 8.21, 21.43], [1.88, 10.69, 21.8], [4.68, 6.13, 22.84], [6.21, 2.71, 12.71]], "top_of_the_easiest_route_A": [[5.26, 5.53, 0.01], [3.11, 4.83, 1.3], [0.39, 1.62, 1.34], [3.17, 4.68, 23.75], [0.33, 1.78, 23.78], [2.47, 2.48, 25.08], [5.26, 11.64, 0.01], [3.11, 10.94, 1.3], [0.39, 7.73, 1.34], [3.17, 10.78, 23.75], [0.33, 7.89, 23.78], [2.47, 8.59, 25.08], [4.61, 3.31, 0.41], [3.81, 0.9, 0.97], [0.95, 5.47, 1.93], [3.74, 2.42, 23.15], [1.02, 3.96, 24.11], [1.82, 0.26, 24.67], [4.61, 9.42, 0.41], [3.81, 7.01, 0.97], [0.95, 11.58, 1.93], [3.74, 8.52, 23.15], [1.02, 10.06, 24.11], [1.82, 6.37, 24.67], [5.22, 3.76, 2.74], [2.45, 0.8, 2.87], [0.34, 5.94, 4.17], [3.13, 2.95, 4.21], [5.23, 1.98, 5.55], [2.45, 5.1, 5.58], [0.34, 4.1, 6.96], [3.12, 1.12, 7.01], [5.23, 0.14, 8.34], [2.45, 3.26, 8.41], [0.31, 2.28, 9.82], [3.1, 5.45, 9.76], [2.47, 1.46, 11.12], [5.33, 4.32, 11.27], [3.07, 3.59, 12.58], [0.46, 0.77, 12.31], [2.5, 1.33, 13.77], [5.14, 4.31, 13.87], [0.38, 2.3, 15.17], [3.11, 5.25, 15.3], [5.25, 0.14, 16.67], [2.46, 3.13, 16.76], [0.34, 4.11, 18.04], [3.13, 0.98, 18.13], [5.24, 1.99, 19.5], [2.44, 4.98, 19.52], [0.34, 5.98, 20.87], [3.12, 2.84, 20.91], [5.24, 3.84, 22.21], [2.44, 0.7, 22.34], [5.22, 9.88, 2.74], [2.46, 6.91, 2.87], [0.34, 12.04, 4.17], [3.13, 9.06, 4.21], [5.23, 8.08, 5.56], [2.44, 11.2, 5.6], [0.34, 10.21, 6.97], [3.13, 7.22, 7.03], [5.21, 6.27, 8.36], [2.45, 9.39, 8.4], [0.35, 8.41, 9.68], [3.14, 11.54, 9.8], [2.32, 7.61, 11.22], [5.21, 10.47, 11.26], [3.07, 9.77, 12.66], [0.28, 6.66, 12.51], [2.41, 7.44, 13.84], [5.16, 10.57, 13.88], [0.33, 8.35, 15.3], [3.06, 11.35, 15.26], [5.26, 6.27, 16.67], [2.44, 9.25, 16.76], [0.34, 10.22, 18.12], [3.13, 7.1, 18.09], [5.23, 8.1, 19.46], [2.46, 11.08, 19.51], [0.34, 12.08, 20.86], [3.14, 8.96, 20.91], [5.24, 9.95, 22.21], [2.44, 6.8, 22.34], [1.89, 3.08, 2.25], [4.66, 1.54, 3.28], [3.72, 5.17, 3.64], [0.94, 3.67, 4.66], [1.85, 1.25, 5.11], [4.64, 5.82, 6.09], [3.71, 3.39, 6.49], [0.92, 1.87, 7.52], [1.84, 5.52, 7.88], [4.66, 4.05, 8.96], [3.74, 1.56, 9.25], [0.89, 6.1, 10.3], [1.88, 3.77, 10.65], [4.55, 2.17, 11.58], [0.94, 2.88, 12.88], [1.74, 5.24, 13.49], [4.62, 0.59, 14.45], [3.67, 2.97, 14.83], [0.93, 4.5, 15.78], [1.87, 0.93, 16.19], [4.65, 2.39, 17.22], [3.73, 4.87, 17.57], [0.92, 0.27, 18.58], [1.85, 2.72, 19.0], [4.62, 4.26, 19.99], [3.72, 0.57, 20.42], [0.92, 2.1, 21.43], [1.88, 4.58, 21.79], [4.68, 0.02, 22.84], [1.89, 9.19, 2.25], [4.66, 7.65, 3.28], [3.72, 11.28, 3.64], [0.94, 9.79, 4.66], [1.86, 7.36, 5.11], [4.64, 11.93, 6.08], [3.71, 9.49, 6.49], [0.94, 7.96, 7.47], [1.84, 11.64, 7.89], [4.66, 10.12, 8.94], [3.67, 7.67, 9.33], [0.91, 12.18, 10.26], [1.88, 9.84, 10.68], [4.42, 8.28, 11.7], [3.64, 11.97, 12.21], [0.95, 8.89, 12.96], [6.68, 5.81, 14.08], [3.71, 9.02, 14.81], [0.78, 10.5, 15.88], [1.94, 7.0, 16.1], [4.66, 8.49, 17.11], [3.71, 10.96, 17.55], [0.94, 6.39, 18.58], [1.87, 8.8, 19.01], [4.65, 10.37, 19.96], [3.72, 6.7, 20.41], [0.94, 8.21, 21.44], [1.89, 10.69, 21.79], [4.68, 6.13, 22.83], [3.85, 5.91, 12.39]]}, "run_times": ["search for forms and paths on the learned potential PET-MAD (143 atoms): 1,084 s on 16 vCPUs (Intel Xeon).", "force constants on the learned potential PET-MAD, from which DFT's optimiser starts, 7 runs (143 atoms): 44 to 152 s each on 8 vCPUs (AMD EPYC).", "r²SCAN relaxations of forms, paths and saddles in the DFT code, 7 runs (143 atoms): 11 to 71 s each on one H100.", "search for forms and paths on the learned potential PET-MAD, 10 runs (95 to 143 atoms): 2 to 1,105 s each on 8 vCPUs (AMD EPYC, Intel Xeon).", "r²SCAN single point, with a search for lower electronic states, in the DFT code, 9 runs (143 atoms): 37 to 45 s each on one H100.", "PBEsol stresses of the perfect crystal, for its lattice, in the DFT code (8 atoms): 54 s on 16 vCPUs (AMD EPYC).", "PBEsol single point, with a search for lower electronic states, in the DFT code, 4 runs (143 atoms): 21 to 29 s each on one H100.", "RPBE stresses of the perfect crystal, for its lattice, in the DFT code (8 atoms): 49 s on 16 vCPUs (AMD EPYC).", "RPBE single point, with a search for lower electronic states, in the DFT code, 4 runs (143 atoms): 19 to 29 s each on one H100.", "r²SCAN single point, with a search for lower electronic states, in the DFT code (144 atoms): 32 s on one H200.", "PBEsol single point, with a search for lower electronic states, in the DFT code (144 atoms): 21 s on one H200.", "RPBE single point, with a search for lower electronic states, in the DFT code (144 atoms): 19 s on one H200.", "r²SCAN relaxations of forms, paths and saddles in the DFT code, 21 runs (95 atoms): 158 to 685 s each on 8 vCPUs (AMD EPYC 9755).", "r²SCAN single point, with a search for lower electronic states, in the DFT code, 9 runs (95 to 96 atoms): 413 to 760 s each on 8 vCPUs (AMD EPYC, AMD EPYC 9755).", "PBEsol single point, with a search for lower electronic states, in the DFT code, 4 runs (95 to 96 atoms): 172 to 265 s each on 8 vCPUs (AMD EPYC, AMD EPYC 9755).", "RPBE single point, with a search for lower electronic states, in the DFT code, 4 runs (95 to 96 atoms): 156 to 314 s each on 8 vCPUs (AMD EPYC, AMD EPYC 9755)."]}